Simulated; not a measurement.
{"formula": "Y2GeS5", "space_group": "P2_1/c", "property": "Bader charges", "method": {"name": "r²SCAN, with Bader's analysis of the density", "program": "our DFT code", "known_error": "In our tests on over 100 crystals, our DFT code's and VASP's mean charges of an element differed by 0.01 e in the median, and by about 0.3 e at most, in perchlorates, where our DFT code's match a calculation with all the electrons."}, "notes": ["Sites are numbered by element in the order of the structure's list, and are given only where an element's atoms differ by 0.05 e or more.", "A Bader charge is not an oxidation state: in a salt it's usually smaller, and in an alloy it also counts how the atoms share the space.", "Our own script averages the atoms' charges, and gives any maximum of the density on a bond between two like atoms of a non-metal or metalloid to those atoms.", "The remaining notes are on the crystal's structure and ground state.", "The gap in r²SCAN is typically 20 to 30% too narrow, by our tests."], "values": {"mean_charges_e": {"Y": 2.06, "Ge": 1.42, "S": -1.11}, "charges_of_unlike_sites_e": {"S1": -1.25, "S2": -1.17, "S3": -1.04, "S4": -1.09, "S5": -0.99}, "mean_basin_volumes_Å3": {"Y": 14.8, "Ge": 12.3, "S": 26.0}}, "structure": {"cell": {"a": 7.361, "b": 12.427, "c": 7.683, "beta": 101.62}, "sites": [["Y", "4e", 0.1547, 0.171, 0.1404], ["Y", "4e", 0.2373, 0.5906, 0.039], ["Ge", "4e", 0.345, 0.6154, 0.5883], ["S", "4e", 0.1345, 0.1192, 0.5055], ["S", "4e", 0.1354, 0.7106, 0.6985], ["S", "4e", 0.162, 0.528, 0.3717], ["S", "4e", 0.4161, 0.0137, 0.2845], ["S", "4e", 0.4465, 0.2337, 0.9525]], "relaxed_in": "r²SCAN", "starting_structure": "a guess, made by putting other elements into another crystal's structure, and relaxing or resizing it with learned potentials"}, "ground_state": {"method": "r²SCAN", "program": "our DFT code", "energy_above_hull_meV_per_atom": 45, "magnetic_order": "none"}, "run_times": {"this_property": ["Our DFT code, r²SCAN single point with Bader charges (32 atoms, 60 k-points): 24 s on 16 vCPUs (AMD EPYC)."]}}